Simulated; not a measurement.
{"formula": "Fr2CaZn3F12", "space_group": "R-3m", "property": "band gap", "method": {"name": "HSE06, without phonons or spin–orbit coupling", "program": "The DFT code, with its own PAW data", "known_error": "We have no test on such magnets, and in our tests on 44 magnetic insulators of 3d metals HSE06 missed the measured gap by 0.7 eV on average."}, "notes": ["HSE06 with spin–orbit coupling isn't set up here for magnets.", "Spin–orbit coupling, which is left out, may change this gap.", "The remaining notes are on the crystal's structure and ground state.", "Nearly all the compounds of Fr from which the hull is built are copies of like elements' compounds, so a missing competing phase is likelier than usual.", "Without a U, r²SCAN can turn an insulating oxide or halide with moments into a metal.", "r²SCAN can give a metal moments that are too large, or that the real one lacks, and can choose the wrong order."], "caution": "The crystal's structure or ground state is in some doubt; see the notes after the results.", "structure": {"cell": {"a": 7.481, "c": 18.254}, "sites": [["Fr", "6c", 0, 0, 0.3846], ["Ca", "3a", 0, 0, 0], ["Zn", "9d", 0.5, 0, 0.5], ["F", "18h", 0.1273, 0.8727, 0.1746], ["F", "18h", 0.1499, 0.8501, 0.9376]], "relaxed_in": "r²SCAN", "starting_structure": "a guess, made by putting other elements into another crystal's structure, with its cell estimated from like compounds, by learned potentials and a fit to DFT's volumes"}, "values": {"band_gap_eV": 0.16, "gap_type": null, "least_direct_gap_eV": null, "band_gap_with_spin_orbit_eV": null, "sizes_of_the_largest_moments_within_atomic_spheres_μB": {"Zn": 0.24, "F": 0.15}}, "ground_state": {"method": "r²SCAN", "program": "dft", "energy_above_hull_meV_per_atom": 0, "band_gap_eV": 0.0, "band_gap_with_spin_orbit_eV": 0.0, "magnetic_order": "ferromagnetic", "kind_of_order_is_decided_in_this_method": false}, "notes_on_the_results": {"notes": ["By itself the majority spin has a gap of 7.54 eV, and the minority spin one of 0.16.", "The band edges were sought over the whole zone, but the least direct gap wasn't.", "HSE06's state is the lowest that the DFT code found in a search among other orbitals, spin states and valences, in the ground state's cell and magnetic order.", "It lies 1.2 meV per atom below the state that HSE06 reaches without a search, which has no gap.", "So the result hangs on a very small difference in energy.", "Its electrons have less symmetry than the structure, which wasn't relaxed in that state.", "A distortion would probably widen the gap.", "The search can miss a lower state, and doesn't try orders of the charges or orbitals that need a larger cell.", "The gap is from a k-mesh of 27 points, and is 7% narrower on one of 64.", "The remaining notes are on the crystal's structure and ground state.", "The magnetic order is undecided, since the lowest states are too close to rank with confidence.", "The ground state's Fermi level lies about 0.5 eV below a gap of about 5.7 eV, with 2 holes between them for every 18 atoms."]}, "run_times": {"this_property": ["HSE06 single point (18 atoms, 3×3×3 k-mesh, spin-polarised): 24 s on 16 vCPUs (Intel Xeon).", "HSE06 search for a lower state of the electrons (18 atoms, 3×3×3 k-mesh, spin-polarised): 8.3 min on 16 vCPUs (Intel Xeon).", "HSE06 single point with a search for the band edges (18 atoms, 3×3×3 k-mesh, spin-polarised): 38 s on 16 vCPUs (Intel Xeon).", "HSE06 single point with a search for the band edges, on a denser k-mesh (18 atoms, 4×4×4 k-mesh, spin-polarised): 99 s on 16 vCPUs (Intel Xeon).", "Together these used 2.9 vCPU-hours."]}}